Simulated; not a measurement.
{"formula": "Er5O4(SeO3)2Cl3", "space_group": "C2/m", "property": "effective masses", "method": {"name": "r²SCAN without spin–orbit coupling or phonons, as the bare bands' conductivity masses, averaged over each edge's carriers at 300 K", "program": "Our DFT code and BoltzTraP2 26.3.1", "known_error": "We have no test with 4f electrons in the core, and in our tests against HSE06 with spin–orbit coupling, r²SCAN's mean masses were 8% off for the electrons of 12 semiconductors and 13% off for the holes of nine, which were mostly too light."}, "notes": ["A carrier's mass is the harmonic mean over directions.", "The distance to the next band is the least at one k-point, among the states within 0.1 eV of the edge.", "Real 4f levels, which are left out, can lie within the gap, and then take the place of a band edge.", "Values are capped at 50 mₑ. A heavier mass is only rough, and the interpolation's noise can make it far too light.", "Coordinates of k are in the reciprocal axes of the conventional cell.", "The remaining notes are on the crystal's structure and ground state.", "Er is calculated as trivalent, with its 4f electrons held in the core, so their moment and levels are left out. Its PAW file is pslibrary's, regenerated with an added f projector that was set by agreement with VASP.", "The gap in r²SCAN is usually too narrow, but the 4f levels that are left out, above all Pr's and Tb's, can really lie inside a wide gap, and make the real one narrower still."], "structure": {"cell": {"a": 11.905, "b": 5.402, "c": 9.716, "beta": 90.96}, "sites": [["Er", "2a", 0, 0, 0], ["Er", "4i", 0.2869, 0, 0.8981], ["Er", "4i", 0.404, 0, 0.2322], ["Se", "4i", 0.0944, 0, 0.3181], ["Cl", "2d", 0, 0.5, 0.5], ["Cl", "4i", 0.1635, 0, 0.6523], ["O", "4i", 0.2312, 0, 0.2926], ["O", "8j", 0.0595, 0.2389, 0.2032], ["O", "8j", 0.1435, 0.2546, 0.9406]], "relaxed_in": "r²SCAN", "starting_structure": "a guess, made by putting other elements into another crystal's structure, and relaxing or resizing it with learned potentials"}, "values": {"electron_mass_mₑ": 1.7, "electron_masses_by_direction_mₑ": {"along b": 0.85, "at 2° from c": 1.8, "at 2° from the normal to the bc plane": 22}, "electron_density_of_states_mass_mₑ": 3.5, "effective_density_of_conduction_states_at_300_K_per_cm3": 1.6e+20, "conduction_bottom_at": "near k = (0.02, 0.53, −0.5)", "distance_to_the_next_conduction_band_eV": 0.26, "hole_mass_mₑ": 1.9, "hole_masses_by_direction_mₑ": {"along b": 0.68, "along a": 18, "along c": "over 50"}, "hole_density_of_states_mass_mₑ": 7.0, "effective_density_of_valence_states_at_300_K_per_cm3": 4.7e+20, "valence_top_at": "Γ", "distance_to_the_next_valence_band_eV": 0.0}, "ground_state": {"method": "r²SCAN", "program": "our DFT code", "energy_above_hull_meV_per_atom": 9, "magnetic_order_without_4f_moments": "none"}, "notes_on_the_results": {"notes": ["Holes, whose edge lies at Γ: 0.68 mₑ along b, 18.0 along a and 180 along c, with a harmonic mean of 1.95. Their density-of-states mass, with all bands and valleys, is 7.02 mₑ. At the edge's own wavevector, the next band lies 0.35 eV lower. Among the states within 0.1 eV of the edge, that vertical distance falls to zero."]}, "run_times": {"this_property": ["Our DFT code, r²SCAN single point with band energies, 5 runs (20 atoms, 30 k-points): from 10 s (bands at 58 k-points) to 34 s (bands at 320 k-points) on 16 vCPUs, summing to 2.0 min.", "Our DFT code, r²SCAN single point with band energies (20 atoms, 30 k-points, bands at 1 k-point): 22 s on 4 vCPUs (Intel Xeon).", "BoltzTraP2, band interpolation and Boltzmann transport (20 atoms, 7 bands, 568 irreducible k-points): 6 s on 4 vCPUs (Intel Xeon).", "Together these used 34 vCPU-minutes."]}}